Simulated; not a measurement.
{"material": "Fm-3m LaSe(100) on Fddd Sc₂S₃(001)", "family": "metals on semiconductors and insulators", "design": {"substrate": "Sc2S3", "film": "LaSe", "fit": 1}, "method": "One abrupt interface between two stoichiometric slabs in vacuum, at 0 K, with the film strained to the substrate. Indices are on the axes of each space group's standard setting. Each crystal was relaxed beforehand in r²SCAN+rVV10 in VASP. The learned potential PET-MAD ranked its faces and endings, and with D3 chose the arrangement, and but for magnetic metals and some other magnets set the film's thinning and inner displacements and each slab's far face, which DFT holds as they are. r²SCAN+rVV10 in our DFT code (PAW, 480 eV, dipole correction) relaxed up to 6 Å on each side of the interface, and the same atoms of each slab alone, for up to three pairs of endings. The values are those of the pair with the highest work of separation less the cost of its two cuts, which is the potential's less what the bare slabs gain in DFT. Band edges are those of the unstrained bulk crystals in HSE06, plus any spin–orbit shift from r²SCAN in VASP, lined up by the atoms' potentials in each slab's middle, and followed to the interface along any field there.", "check_against_measurements": {"summary": "The barriers were compared with published measurements on 249 pairs, whatever face was measured and with a pair's two barriers related by its measured gap, and were 0.45 eV off for electrons and 0.53 for holes (root mean square), with the largest misses on wide gaps. Their differences between two substrates under one metal beat predicting none, though for electrons only narrowly without the gaps of over 5 eV, but those between two metals on one substrate didn't: they were 0.44 eV off against 0.38, though 70% of those measured at 0.2 eV or more had the right sign. The works were compared with those of 62 pairs, mostly from liquid drops on ceramics or glass and then raised by 28% (the median by which the solid metals' calculated surface energies exceed their liquids' measured surface tensions), and were 0.76 J/m² too high on average, most of all on nitrides, SiC and diamond, and their differences were worse than predicting none (1.04 against 0.54 J/m²). The dipole is unchecked. Where two metals' barriers were calculated to differ by 0.65 eV or more, the measured difference was typically a third of that, so a ranking of metals is the calculation's, and may not hold in real contacts. The 25 electron barriers that were calculated at 0.6 eV or less, with 1.5 eV or more for holes, were 0.5 eV too low on average. About a fifth of the library was added after this comparison: most of its magnets, ordered alloys and semimetals, every crystal of over 24 atoms, and those with Pr, Nd or a noble gas. Eleven electron barriers with those metals, seven of them Cr's, were then 0.77 eV off, or 0.43 without Cr on BN, which was 2.2 eV too low. Three more were stopped unfinished.", "properties": {"electron barrier": {"bar": "missed, with an error in a change of substrate of 0.63 eV, against a bar of 0.40 and 1.31 for predicting no change", "least_change_taken_as_resolved": "0.65 eV"}, "hole barrier": {"bar": "missed, with an error in a change of substrate of 0.80 eV, against a bar of 0.40 and 1.71 for predicting no change", "least_change_taken_as_resolved": "0.8 eV"}}, "failed": {"a barrier's change between two metals on one substrate": "an error of 0.44 eV, against a bar of 0.40 and 0.38 for predicting no change", "work of separation": "an error in a change of 1.04 J/m², against a bar of 0.45 and 0.54 for predicting no change"}}, "known_limit": "Against measurements of liquid metals on crystals with a gap, this method's works of separation did worse than predicting no change. They are those of ideal, clean faces, and can be many times the measured ones, above all on diamond, SiC and nitrides. Our DFT code often warns that a k-mesh, which is shifted off Γ, lacks the crystal's symmetry. For 107 bulk crystals with that warning, the HSE06 gaps were within 0.1 eV of VASP's. Its effect on the slabs is untested.", "warnings": ["Nothing tests how far the two crystals would react in time, or whether this interface could be grown. Other faces, endings or oxygen contents can give very different values."], "caution": "Some of these results are doubtful; see the notes after them.", "substrate": {"formula": "Sc2S3", "space_group": "Fddd", "lattice_lengths_A": [7.385, 10.382, 22.053], "face": "(001)", "cells_in_the_ending": 1, "outer_planes_before_relaxing": "ScS₂, Sc₂S₂ at 1.8 Å", "on_the_relaxed_bare_face": "each element's outermost atom lies at a depth of 0.0 Å for S and 0.3 Å for Sc", "hse06_gap_eV": 1.93, "r2scan_rvv10_gap_without_spin_orbit_coupling_eV": 1.31, "spin_orbit_coupling_included": false, "bare_ionisation_energy_eV": 6.01, "bare_electron_affinity_eV": 4.08}, "film": {"formula": "LaSe", "space_group": "Fm-3m", "lattice_lengths_A": [6.083, 6.083, 6.083], "face": "(100)", "cells_in_the_ending": 1, "outer_planes_before_relaxing": "LaSe, LaSe at 3.0 Å", "on_the_relaxed_bare_face": "each element's outermost atom lies at a depth of 0.0 Å for Se and 0.3 Å for La", "note": "The lattice lengths are the unstrained crystal's, and the bare levels the strained film's.", "bare_work_function_eV": 2.26}, "fit": "6 cells of LaSe(100) on 3 of Sc₂S₃(001), with [001] along [110], in 115.0 Å² and 168 atoms; the film is strained by +4.7% and −1.1% in the plane and −0.3% along its normal", "values": {"electron_barrier_eV": 0.21, "hole_barrier_eV": 1.72, "work_of_separation_J_per_m2": 1.04, "shortest_distance_across_A": 2.76, "interface_dipole_eV": -2.03}, "standard_errors": {"electron_barrier_eV": 0.2, "hole_barrier_eV": 0.2, "interface_dipole_eV": 0.2}, "definitions": {"electron_barrier_eV": "The substrate's conduction edge less the Fermi level.", "hole_barrier_eV": "The Fermi level less the substrate's valence edge.", "work_of_separation_J_per_m2": "The energy to part the interface into two relaxed slabs, with the film still strained.", "shortest_distance_across_A": "The shortest distance between an atom of the substrate and one of the film.", "interface_dipole_eV": "How far joining raises the film's levels against the substrate's, from where a common vacuum level puts them.", "standard_errors": "Rough allowances for tied endings, a field in a slab, charge in r²SCAN's bands or a semimetal's gap on the k-mesh. They aren't statistical, and leave out the method's own error."}, "search": ["the learned potential PET-MAD, with D3's dispersion, relaxed 32 placings, and has a work of separation of 1.12 J/m² for this one", "Sc₂S₃ ends, before relaxing and in one cell of its face, in ScS₂, Sc₂S₂ at 1.8 Å", "LaSe ends, before relaxing and in one cell of its face, in LaSe, LaSe at 3.0 Å"], "other_endings": [], "bonding": "shortest distance across 2.76 Å (Se–Sc, the film's atom first); contacts within 1.17 times their covalent radii and 0.7 Å of both atoms' shortest: Se–Sc 2.6 per nm² at 2.76–2.97 Å, La–S 7.8 per nm² at 2.83–3.61 Å, La–Sc 1.7 per nm² at 3.42–3.43 Å", "structure": {"cell_A": [[6.371, 0.0, 0.0], [-0.102, 18.054, 0.0], [0.0, 0.0, 46.08]], "symbols": "Sc S S Sc S S Sc S S Sc Sc S S Sc S S Sc S S Sc Sc S S Sc S S Sc S S Sc Sc S S Sc S S Sc S S Sc Sc S S Sc S S Sc S S Sc Sc S S Sc S S Sc S S Sc Sc S S Sc S S Sc S S Sc Sc S S Sc S S Sc S S Sc Sc S S Sc S S Sc S S Sc Sc S S Sc S S Sc S S Sc Sc S S Sc S S Sc S S Sc Sc S S Sc S S Sc S S Sc La Se La Se La Se La Se La Se La Se La Se La Se La Se La Se La Se La Se La Se La Se La Se La Se La Se La Se La Se La Se La Se La Se La Se La Se", "substrate_atoms": 120, "positions_from_the_learned_potential_A": [[4.23, 3.01, 7.34], [6.2, 4.43, 7.08], [2.26, 1.59, 7.08], [1.04, 3.01, 8.82], [5.28, 1.5, 8.95], [3.17, 4.52, 8.95], [5.27, 6.02, 8.86], [2.13, 1.57, 10.68], [6.33, 4.45, 10.68], [4.23, 3.01, 10.8], [1.04, 3.01, 12.56], [3.16, 4.45, 12.62], [5.3, 1.57, 12.62], [6.37, 0.0, 14.35], [0.01, 4.47, 14.41], [2.08, 1.55, 14.41], [4.23, 3.01, 14.46], [5.36, 1.48, 16.19], [3.1, 4.54, 16.19], [1.04, 3.01, 16.25], [6.27, 18.05, 18.07], [2.05, 1.53, 18.13], [0.04, 4.49, 18.13], [3.19, 0.0, 19.87], [3.13, 4.56, 19.92], [5.33, 1.46, 19.92], [1.04, 3.01, 19.97], [-0.03, 4.58, 21.71], [2.12, 1.44, 21.71], [6.37, 0.0, 21.76], [3.08, 18.05, 23.49], [5.3, 1.44, 23.64], [3.14, 4.57, 23.63], [4.19, 3.0, 25.3], [2.11, 1.47, 25.41], [6.23, 4.53, 25.44], [1.99, 5.98, 25.43], [3.09, 4.38, 27.12], [5.19, 1.47, 27.28], [5.06, 5.97, 27.09], [6.32, 9.03, 7.34], [1.92, 10.45, 7.08], [4.35, 7.61, 7.08], [3.13, 9.03, 8.82], [1.0, 7.52, 8.95], [5.26, 10.53, 8.95], [0.99, 12.04, 8.86], [4.22, 7.59, 10.68], [2.05, 10.47, 10.68], [6.32, 9.03, 10.8], [3.13, 9.03, 12.56], [5.25, 10.47, 12.62], [1.02, 7.59, 12.62], [2.09, 6.02, 14.35], [2.1, 10.48, 14.41], [4.17, 7.57, 14.41], [-0.05, 9.03, 14.46], [1.08, 7.5, 16.19], [5.19, 10.55, 16.19], [3.13, 9.03, 16.25], [2.09, 6.02, 18.07], [4.14, 7.54, 18.13], [2.13, 10.51, 18.13], [5.27, 6.02, 19.87], [5.22, 10.58, 19.92], [1.05, 7.48, 19.92], [3.13, 9.03, 19.97], [2.06, 10.6, 21.71], [4.2, 7.46, 21.71], [2.09, 6.02, 21.76], [5.25, 6.02, 23.52], [0.96, 7.48, 23.69], [5.31, 10.57, 23.69], [-0.05, 9.03, 25.47], [4.15, 7.54, 25.47], [2.12, 10.52, 25.48], [4.28, 12.07, 25.43], [5.38, 10.67, 27.29], [0.89, 7.39, 27.3], [1.2, 12.08, 27.09], [2.04, 15.05, 7.34], [4.01, 16.47, 7.08], [0.07, 13.63, 7.08], [5.22, 15.05, 8.82], [3.09, 13.54, 8.95], [0.98, 16.55, 8.95], [3.18, 0.0, 8.86], [-0.06, 13.61, 10.68], [4.14, 16.48, 10.68], [2.04, 15.05, 10.8], [5.22, 15.05, 12.56], [0.97, 16.48, 12.62], [3.11, 13.61, 12.62], [4.18, 12.04, 14.35], [4.19, 16.5, 14.41], [6.26, 13.59, 14.41], [2.04, 15.05, 14.46], [3.17, 13.52, 16.19], [0.91, 16.57, 16.19], [5.22, 15.05, 16.25], [4.18, 12.04, 18.07], [6.23, 13.56, 18.13], [4.22, 16.53, 18.13], [0.99, 12.04, 19.87], [0.94, 16.6, 19.92], [3.14, 13.49, 19.92], [5.22, 15.05, 19.97], [4.15, 16.62, 21.71], [6.29, 13.47, 21.71], [4.18, 12.04, 21.76], [1.03, 12.03, 23.52], [3.13, 13.48, 23.63], [0.97, 16.61, 23.65], [2.08, 15.06, 25.3], [0.04, 13.53, 25.44], [4.15, 16.58, 25.41], [6.26, 18.05, 25.42], [1.07, 16.58, 27.28], [3.18, 13.66, 27.12], [3.18, 0.0, 27.05], [3.17, 0.0, 38.71], [6.36, 0.0, 39.0], [6.26, 18.05, 35.87], [3.07, 18.05, 35.83], [3.08, 18.05, 32.87], [6.26, 18.05, 32.72], [6.27, 18.05, 29.57], [3.08, 18.05, 29.82], [3.13, 6.02, 38.71], [6.32, 6.02, 39.0], [6.33, 6.02, 35.87], [3.14, 6.02, 35.83], [3.38, 6.02, 32.83], [0.18, 6.01, 32.86], [0.67, 6.06, 29.89], [3.88, 6.12, 29.8], [6.34, 3.01, 38.71], [3.15, 3.01, 39.0], [3.16, 3.01, 35.87], [6.34, 3.01, 35.83], [0.18, 3.0, 32.86], [3.38, 3.0, 32.72], [3.7, 3.06, 29.56], [0.46, 3.05, 29.87], [3.1, 12.04, 38.71], [6.29, 12.04, 39.0], [6.29, 12.03, 35.87], [3.1, 12.03, 35.83], [2.87, 12.02, 32.82], [6.06, 12.03, 32.86], [5.57, 11.97, 29.89], [2.36, 11.93, 29.8], [6.3, 9.03, 38.71], [3.12, 9.03, 39.0], [3.13, 9.02, 35.87], [6.31, 9.02, 35.83], [6.31, 9.02, 32.95], [3.12, 9.02, 32.73], [3.1, 9.02, 29.62], [6.31, 9.02, 30.09], [6.27, 15.05, 38.71], [3.09, 15.05, 39.0], [3.09, 15.04, 35.87], [6.27, 15.04, 35.83], [6.07, 15.04, 32.86], [2.87, 15.04, 32.72], [2.56, 14.98, 29.56], [5.8, 14.99, 29.87]], "relaxed_positions_A": [[4.23, 3.01, 7.34], [6.2, 4.43, 7.08], [2.26, 1.59, 7.08], [1.04, 3.01, 8.82], [5.28, 1.5, 8.95], [3.17, 4.52, 8.95], [5.27, 6.02, 8.86], [2.13, 1.57, 10.68], [6.33, 4.45, 10.68], [4.23, 3.01, 10.8], [1.04, 3.01, 12.56], [3.16, 4.45, 12.62], [5.3, 1.57, 12.62], [6.37, 0.0, 14.35], [0.01, 4.47, 14.41], [2.08, 1.55, 14.41], [4.23, 3.01, 14.46], [5.36, 1.48, 16.19], [3.1, 4.54, 16.19], [1.04, 3.01, 16.25], [6.27, 18.05, 18.07], [2.05, 1.53, 18.13], [0.04, 4.49, 18.13], [3.19, 0.0, 19.87], [3.13, 4.56, 19.92], [5.33, 1.46, 19.92], [1.04, 3.01, 19.97], [-0.03, 4.58, 21.71], [2.12, 1.44, 21.71], [6.37, 0.0, 21.76], [3.08, 18.05, 23.51], [5.3, 1.45, 23.64], [3.13, 4.56, 23.61], [4.19, 2.99, 25.31], [2.11, 1.47, 25.4], [6.22, 4.53, 25.44], [1.99, 5.98, 25.41], [3.06, 4.39, 27.11], [5.2, 1.49, 27.28], [5.06, 5.98, 27.08], [6.32, 9.03, 7.34], [1.92, 10.45, 7.08], [4.35, 7.61, 7.08], [3.13, 9.03, 8.82], [1.0, 7.52, 8.95], [5.26, 10.53, 8.95], [0.99, 12.04, 8.86], [4.22, 7.59, 10.68], [2.05, 10.47, 10.68], [6.32, 9.03, 10.8], [3.13, 9.03, 12.56], [5.25, 10.47, 12.62], [1.02, 7.59, 12.62], [2.09, 6.02, 14.35], [2.1, 10.48, 14.41], [4.17, 7.57, 14.41], [-0.05, 9.03, 14.46], [1.08, 7.5, 16.19], [5.19, 10.55, 16.19], [3.13, 9.03, 16.25], [2.09, 6.02, 18.07], [4.14, 7.54, 18.13], [2.13, 10.51, 18.13], [5.27, 6.02, 19.87], [5.22, 10.58, 19.92], [1.05, 7.48, 19.92], [3.13, 9.03, 19.97], [2.06, 10.6, 21.71], [4.2, 7.46, 21.71], [2.09, 6.02, 21.76], [5.24, 6.02, 23.53], [0.96, 7.48, 23.66], [5.3, 10.57, 23.66], [-0.05, 9.03, 25.46], [4.15, 7.53, 25.45], [2.12, 10.52, 25.45], [4.27, 12.07, 25.41], [5.39, 10.67, 27.28], [0.88, 7.38, 27.29], [1.2, 12.07, 27.08], [2.04, 15.05, 7.34], [4.01, 16.47, 7.08], [0.07, 13.63, 7.08], [5.22, 15.05, 8.82], [3.09, 13.54, 8.95], [0.98, 16.55, 8.95], [3.18, 0.0, 8.86], [-0.06, 13.61, 10.68], [4.14, 16.48, 10.68], [2.04, 15.05, 10.8], [5.22, 15.05, 12.56], [0.97, 16.48, 12.62], [3.11, 13.61, 12.62], [4.18, 12.04, 14.35], [4.19, 16.5, 14.41], [6.26, 13.59, 14.41], [2.04, 15.05, 14.46], [3.17, 13.52, 16.19], [0.91, 16.57, 16.19], [5.22, 15.05, 16.25], [4.18, 12.04, 18.07], [6.23, 13.56, 18.13], [4.22, 16.53, 18.13], [0.99, 12.04, 19.87], [0.94, 16.6, 19.92], [3.14, 13.49, 19.92], [5.22, 15.05, 19.97], [4.15, 16.62, 21.71], [6.29, 13.47, 21.71], [4.18, 12.04, 21.76], [1.03, 12.03, 23.53], [3.14, 13.49, 23.61], [0.97, 16.6, 23.64], [2.08, 15.06, 25.32], [0.04, 13.53, 25.44], [4.15, 16.58, 25.4], [6.27, 18.05, 25.44], [1.06, 16.56, 27.28], [3.21, 13.65, 27.11], [3.18, -0.0, 27.05], [3.16, -0.0, 38.72], [6.35, -0.0, 39.01], [6.26, 18.05, 35.88], [3.07, 18.05, 35.83], [3.07, 18.05, 32.86], [6.26, 18.05, 32.69], [6.26, 18.05, 29.54], [3.08, 18.05, 29.81], [3.13, 6.01, 38.72], [6.32, 6.01, 39.01], [6.32, 6.01, 35.88], [3.13, 6.01, 35.83], [3.37, 6.03, 32.82], [0.17, 6.0, 32.86], [0.65, 6.08, 29.89], [3.86, 6.11, 29.8], [6.33, 3.01, 38.72], [3.15, 3.01, 39.01], [3.15, 3.0, 35.88], [6.34, 3.0, 35.83], [0.18, 2.99, 32.88], [3.38, 3.0, 32.7], [3.69, 3.05, 29.52], [0.48, 3.06, 29.9], [3.1, 12.03, 38.72], [6.28, 12.03, 39.01], [6.29, 12.03, 35.88], [3.1, 12.03, 35.83], [2.87, 12.01, 32.82], [6.07, 12.04, 32.86], [5.59, 11.96, 29.88], [2.37, 11.93, 29.8], [6.3, 9.02, 38.72], [3.12, 9.02, 39.01], [3.12, 9.02, 35.88], [6.3, 9.02, 35.83], [6.3, 9.02, 32.95], [3.12, 9.02, 32.72], [3.1, 9.01, 29.63], [6.3, 9.02, 30.09], [6.26, 15.04, 38.72], [3.08, 15.04, 39.01], [3.09, 15.04, 35.88], [6.27, 15.04, 35.83], [6.06, 15.05, 32.87], [2.86, 15.04, 32.7], [2.56, 14.99, 29.52], [5.77, 14.98, 29.9]], "largest_force_eV_per_A": 0.027}, "notes_on_the_results": {"warnings": ["The Fermi level has reached r²SCAN's own conduction band, whose carriers hold it back, so the barriers are less sure. The edges are read just behind the relaxed atoms."]}, "run_times": ["structure search with the learned potential PET-MAD and D3 (168 atoms): 142 s on 16 vCPUs (AMD EPYC).", "r²SCAN+rVV10 potentials and edges of a bulk crystal in our DFT code (20 atoms): 6 s on 16 vCPUs (AMD EPYC).", "HSE06 band edges of a bulk crystal in our DFT code (20 atoms): 10 s on 60 vCPUs (AMD EPYC).", "r²SCAN+rVV10 relaxation of a slab in our DFT code, 3 runs (48 to 168 atoms): 54 to 645 s each on 16 vCPUs (AMD EPYC).", "r²SCAN+rVV10 single point of a slab in our DFT code (168 atoms): 181 s on 60 vCPUs (AMD EPYC).", "r²SCAN+rVV10 single point of a slab in our DFT code, 2 runs (48 to 120 atoms): 25 to 113 s each on 16 vCPUs (AMD EPYC)."]}